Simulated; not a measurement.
{"reaction": "WO2Cl2 + Si2H6 → W(SiH3O)2Cl2", "what": "[3+2] addition in the gas: the Si–SiH3 bond of Si2H6 splits between two oxo ligands, which reduces the W.", "about": "One reaction of two uncharged molecules in the gas. The first is a precursor for atomic layer or chemical vapour deposition, a fragment of one or the product of its earlier exchanges, and the other a co-reactant, etchant, by-product or radical that it may meet. Such reactions run where doses overlap, and are only analogues of those on a surface. The reaction was listed by rule, so the same pair may react faster in another way, and its molecules may never have been made. Each is taken as a monomer, though some, such as BH3 and many of Al's, dimerise. Formulas show which atoms are joined, and no multiple bonds.", "method": {"program": "PySCF 2.15.1, in Gaussian basis sets with density fitting. Elements beyond Kr have scalar-relativistic core potentials, and lighter ones no relativity.", "search": "The learned potential OrbMol-v2 searched each molecule's shapes, conformers and spins. It sought the path from random guesses with the bonds half made, and by drawing the free molecules together, and followed each saddle down on both sides. Isomers of one complex are taken to interconvert freely.", "structures": "The lowest few forms of each molecule and the lowest path's saddles were relaxed in ωB97X-D3(BJ), in def2-TZVP with def2-SVP on C and H. So were that path's intermediates, and the reactants' complex and the deepest one where the potential binds them by over 34 kJ/mol, in one whole spin. That functional also gave the harmonic vibrations (by finite differences), the dipoles, the Mayer bond orders and the Hirshfeld charges, whose free atoms are spherical, spin-restricted Hartree–Fock ones.", "energies": "Single points on those structures in def2-TZVPD, with no counterpoise correction. ωB97M-V is the main method, and each molecule has the spin that is lowest in it. Open shells are unrestricted, and so is a singlet saddle, pair's complex or molecule with a partly filled d shell, where ωB97X-D3(BJ) finds that lower. Those states were tested for stability only in that functional, from which the others start. The d⁰ molecules of Cr, Ru and Os were tested too, unless a doubt says otherwise, but are taken as open shells only where all four functionals prefer that by 8 kJ/mol or more, since exact exchange favours it. Other singlet molecules are restricted and untested. r²SCAN has no exact exchange, and usually puts barriers too low. Spin–orbit coupling is left out, but for the levels of free O, OH and halogen atoms, which are from separate first-order PBE0 runs in our DFT code.", "CCSD(T)": "On restricted Hartree–Fock orbitals with a frozen core, in def2-TZVPP, plus MP2's change on going to def2-QZVPP. It isn't extrapolated to a complete basis. Transition metals' outer s and p shells, and the d shells of Ga to Br and In to I, are correlated in these valence bases with no counterpoise correction, which overbinds their saddles and complexes (by up to 26 kJ/mol, or 39%, in a few tests in MP2).", "thermal_terms": "Ideal gases at 1 bar, of rigid rotors with unscaled harmonic vibrations, each in one conformer. The entropy of modes under about 100 cm⁻¹ is damped by Grimme's formula. All the methods share these terms.", "rates": "Transition-state theory from the free reactants over each saddle, with Eckart's tunnelling. That is in series with their meeting, as hard spheres 5 Å across, and with the products' parting, by detailed balance with such a meeting (or for a single product, with its falling apart at kT/h). They're forward rates, in the limit of high pressure, with any complex in a steady state. An error of 10 kJ/mol changes one eightfold at 300 °C. The shared entropies' error can be tenfold too, and isn't in the spread."}, "known_errors": ["Against measurements on small molecules, ωB97M-V missed three of our five marks. Its reaction enthalpies are off by 7 kJ/mol on average (8%) in 27 cases with no transition metal, which passed, and by 20 (24%) in 14 with one, which missed. Its 16 rates of abstraction are off threefold on average, which passed. Its 12 other rates are off twentyfold, and their changes between like cases by 106%, which missed. The worst are its only two of transition metals: Ti(NMe2)4 with NH3 is ten million times too slow, for no known reason, and Fe(CO)4 with H2, which changes spin, 20,000 times too fast. Its 20 activation energies are off by 7 kJ/mol (42%), which missed. In that order CCSD(T), which lacks that Ti case, is off by 6%, 16%, elevenfold, eightfold and 21%. Four more cases have no calculated rate. Nearly all the rates are of silanes and germanes, and none is of Mo, W, Ru, Rh or Ir, nor of an exchange between centres, a silylation, an addition to an oxo or a transfer of O.", "In 47 random cases with a rate, most of them small, a separate search from other random starts gave one over ten times higher in 1 (2%), by 300,000 times, and over ten times lower in 2.", "DFT refines only the potential's lowest saddle for a stage, unless that fails. "], "molecules": {"WO2Cl2": {"spin": "singlet", "charges_e": ["W +0.78"], "dipole_D": 1.84, "symmetry_number": 2}, "Si2H6": {"spin": "singlet", "reacting_bonds": ["Si–Si 2.33 Å, order 0.95"], "charges_e": ["Si +0.20"], "dipole_D": 0.0, "symmetry_number": 6}, "W(SiH3O)2Cl2": {"spin": "triplet", "other_spins_over_it_kJ_mol": {"singlet": {"ωB97M-V": 5.9, "PW6B95-D3(BJ)": 3.8, "PBE0-D3(BJ)": 12.4, "r²SCAN-D4": 1.2}}, "reacting_bonds": ["Si–O 1.66 Å, order 1.02"], "charges_e": ["W +0.66", "Si +0.39", "Si +0.39"], "dipole_D": 2.06, "symmetry_number": 1}}, "the_parted_bond_in_the_product": "Si–Si 5.40 Å, order 0.00", "reaction_enthalpy_at_298_K_kJ_mol": {"ωB97M-V": -99.7, "PW6B95-D3(BJ)": -73.8, "PBE0-D3(BJ)": -64.2, "r²SCAN-D4": -39.3, "CCSD(T)": -45.9, "range": "60.4 kJ/mol, 94% of their mean size", "signs": "agree"}, "of_which_zero_point_kJ_mol": 8.1, "reaction_entropy_at_298_K_J_mol_K": -122.5, "ωB97M-V_reaction_free_energy_at_1_bar_kJ_mol": {"100 °C": -52.1, "200 °C": -37.0, "300 °C": -21.6, "400 °C": -6.0}, "paths": [{"whole_spin": "singlet", "tries": 216, "path": "The lowest found. A lower one may exist.", "another_search": "Those tries were in two searches, of which the other found no path.", "stages": [{"saddle_between": "the reactants' complex and the product, by descents in DFT", "imaginary_mode_cm-1": "442i", "enthalpy_over_the_free_reactants_at_298_K_kJ_mol": {"ωB97M-V": 201.8, "PW6B95-D3(BJ)": 179.3, "PBE0-D3(BJ)": 184.1, "r²SCAN-D4": 177.8, "range": "24.0 kJ/mol, 13% of their mean size", "signs": "agree"}, "of_which_zero_point_kJ_mol": 2.6, "entropy_at_298_K_J_mol_K": -163.4, "parting": ["Si–Si 2.58 Å, order 0.63"], "forming": ["Si–O 1.98 Å, order 0.55", "Si–O 2.00 Å, order 0.53"], "charge_on_the_first_reactants_atoms_e": -0.03, "spin_on_them": 0.54, "structure_Å": "W 0.00 0.00 0.00; Cl 0.02 -2.25 0.12; Cl 1.99 0.89 -0.55; O -1.23 0.70 -1.05; O -0.73 0.62 1.48; Si -2.10 2.39 -0.46; H -0.86 3.11 -0.87; H -3.13 2.35 -1.51; H -2.63 3.31 0.62; Si -2.72 0.83 1.50; H -2.70 1.52 2.80; H -2.82 -0.65 1.62; H -4.05 1.17 0.86"}]}, {"whole_spin": "triplet", "tries": 240, "path": "None was found, which doesn't show that the reaction is slow."}], "rates": {"whole_spin": "singlet", "caution": "Some of these results are doubtful; see the notes after them.", "°C": [100, 200, 300, 400], "log10_rate_constant_cm3_per_molecule_and_s": {"ωB97M-V": [-43.3, -37.2, -33.3, -30.5], "PW6B95-D3(BJ)": [-40.1, -34.8, -31.2, -28.7], "PBE0-D3(BJ)": [-40.8, -35.3, -31.7, -29.1], "r²SCAN-D4": [-39.9, -34.6, -31.1, -28.6], "range": [3.4, 2.6, 2.2, 1.9]}, "ωB97M-V_log10_chance_per_collision": [-33.7, -27.8, -23.9, -21.1], "ωB97M-V_limited_at_300_°C_by": "a saddle", "ωB97M-V_tunnelling_factor_at_the_highest_saddle": [1.1, 1.1, 1.1, 1.0], "notes_on_the_results": {"caution": ["The triplet path has no rate, and may lie lower, so the real rate may be far higher than the one given."]}}, "doubts": ["A single product has to lose its energy in collisions, so at a reactor's low pressure the rate can be far lower, or the product may fall apart in another way.", "An open 5d shell has strong spin–orbit coupling, which is left out, and can move these energies by tens of kJ/mol.", "Some of these results are doubtful; see the notes after them."], "notes_on_the_results": {"doubts": ["The singlet saddle mixes spins (⟨S²⟩ is 0.42 in ωB97M-V, for 0), so one determinant describes it poorly, and nothing was projected out.", "The rate is the singlet path's, which the products in their lowest spins can reach only by a change of spin. That crossing wasn't calculated, and can make it far slower, unless they can first form in that spin at little cost.", "The triplet path has no rate, and may lie lower, so the real rate may be far higher than the one given."]}, "run_times": ["search over shapes, conformers and spins, with the learned potential OrbMol-v2, 3 runs (5 to 13 atoms): 15 to 81 s each on 4 vCPUs (AMD EPYC, Intel Xeon).", "ωB97X-D3(BJ) relaxations and vibrations, and single points in four functionals, in PySCF (5 atoms): 180 s on 8 vCPUs (AMD EPYC).", "ωB97X-D3(BJ) relaxations and vibrations, and single points in four functionals, in PySCF (8 atoms): 60 s on 4 vCPUs (AMD EPYC).", "ωB97X-D3(BJ) relaxations and vibrations, and single points in four functionals, in PySCF (13 atoms): 5,368 s on 16 vCPUs (AMD EPYC).", "search for a reaction's path, with the learned potential OrbMol-v2, 4 runs (13 atoms): 245 to 460 s each on 16 vCPUs (AMD EPYC, Intel Xeon).", "ωB97X-D3(BJ) saddle search and vibrations, and single points in four functionals, in PySCF (13 atoms): 9,565 s on 8 vCPUs (Intel Xeon).", "CCSD(T) in a triple-zeta basis, and MP2 in that and a quadruple-zeta one, in PySCF (5 atoms): 248 s on 8 vCPUs (AMD EPYC).", "CCSD(T) in a triple-zeta basis, and MP2 in that and a quadruple-zeta one, in PySCF (8 atoms): 59 s on 4 vCPUs (AMD EPYC).", "CCSD(T) in a triple-zeta basis, and MP2 in that and a quadruple-zeta one, in PySCF (13 atoms): 11,565 s on 32 vCPUs (AMD EPYC)."]}